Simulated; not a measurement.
{"reaction": "MoO2Cl2 + SiH4 → MoO(SiH3)(OH)Cl2", "what": "Addition in the gas: the H–SiH3 bond of SiH4 adds across Mo=O, with SiH3 going to Mo.", "about": "One reaction of two uncharged molecules in the gas. The first is a precursor for atomic layer or chemical vapour deposition, a fragment of one or the product of its earlier exchanges, and the other a co-reactant, etchant, by-product or radical that it may meet. Such reactions run where doses overlap, and are only analogues of those on a surface. The reaction was listed by rule, so the same pair may react faster in another way, and its molecules may never have been made. Each is taken as a monomer, though some, such as BH3 and many of Al's, dimerise. Formulas show which atoms are joined, and no multiple bonds.", "method": {"program": "PySCF 2.15.1, in Gaussian basis sets with density fitting. Elements beyond Kr have scalar-relativistic core potentials, and lighter ones no relativity.", "search": "The learned potential OrbMol-v2 searched each molecule's shapes, conformers and spins. It sought the path from random guesses with the bonds half made, and by drawing the free molecules together, and followed each saddle down on both sides. Isomers of one complex are taken to interconvert freely.", "structures": "The lowest few forms of each molecule and the lowest path's saddles were relaxed in ωB97X-D3(BJ), in def2-TZVP with def2-SVP on C and H. So were that path's intermediates, and the reactants' complex and the deepest one where the potential binds them by over 34 kJ/mol, in one whole spin. That functional also gave the harmonic vibrations (by finite differences), the dipoles, the Mayer bond orders and the Hirshfeld charges, whose free atoms are spherical, spin-restricted Hartree–Fock ones.", "energies": "Single points on those structures in def2-TZVPD, with no counterpoise correction. ωB97M-V is the main method, and each molecule has the spin that is lowest in it. Open shells are unrestricted, and so is a singlet saddle, pair's complex or molecule with a partly filled d shell, where ωB97X-D3(BJ) finds that lower. Those states were tested for stability only in that functional, from which the others start. The d⁰ molecules of Cr, Ru and Os were tested too, unless a doubt says otherwise, but are taken as open shells only where all four functionals prefer that by 8 kJ/mol or more, since exact exchange favours it. Other singlet molecules are restricted and untested. r²SCAN has no exact exchange, and usually puts barriers too low. Spin–orbit coupling is left out, but for the levels of free O, OH and halogen atoms, which are from separate first-order PBE0 runs in our DFT code.", "CCSD(T)": "On restricted Hartree–Fock orbitals with a frozen core, in def2-TZVPP, plus MP2's change on going to def2-QZVPP. It isn't extrapolated to a complete basis. Transition metals' outer s and p shells, and the d shells of Ga to Br and In to I, are correlated in these valence bases with no counterpoise correction, which overbinds their saddles and complexes (by up to 26 kJ/mol, or 39%, in a few tests in MP2).", "thermal_terms": "Ideal gases at 1 bar, of rigid rotors with unscaled harmonic vibrations, each in one conformer. The entropy of modes under about 100 cm⁻¹ is damped by Grimme's formula. All the methods share these terms.", "rates": "Transition-state theory from the free reactants over each saddle, with Eckart's tunnelling. That is in series with their meeting, as hard spheres 5 Å across, and with the products' parting, by detailed balance with such a meeting (or for a single product, with its falling apart at kT/h). They're forward rates, in the limit of high pressure, with any complex in a steady state. An error of 10 kJ/mol changes one eightfold at 300 °C. The shared entropies' error can be tenfold too, and isn't in the spread."}, "known_errors": ["Against measurements on small molecules, ωB97M-V missed three of our five marks. Its reaction enthalpies are off by 7 kJ/mol on average (8%) in 27 cases with no transition metal, which passed, and by 20 (24%) in 14 with one, which missed. Its 16 rates of abstraction are off threefold on average, which passed. Its 12 other rates are off twentyfold, and their changes between like cases by 106%, which missed. The worst are its only two of transition metals: Ti(NMe2)4 with NH3 is ten million times too slow, for no known reason, and Fe(CO)4 with H2, which changes spin, 20,000 times too fast. Its 20 activation energies are off by 7 kJ/mol (42%), which missed. In that order CCSD(T), which lacks that Ti case, is off by 6%, 16%, elevenfold, eightfold and 21%. Four more cases have no calculated rate. Nearly all the rates are of silanes and germanes, and none is of Mo, W, Ru, Rh or Ir, nor of an exchange between centres, a silylation, an addition to an oxo or a transfer of O.", "In 47 random cases with a rate, most of them small, a separate search from other random starts gave one over ten times higher in 1 (2%), by 300,000 times, and over ten times lower in 2.", "DFT refines only the potential's lowest saddle for a stage, unless that fails. "], "molecules": {"MoO2Cl2": {"spin": "singlet", "charges_e": ["Mo +0.89"], "dipole_D": 1.02, "symmetry_number": 2}, "SiH4": {"spin": "singlet", "reacting_bonds": ["H–Si 1.48 Å, order 0.96"], "dipole_D": 0.0, "symmetry_number": 12}, "MoO(SiH3)(OH)Cl2": {"spin": "singlet", "reacting_bonds": ["Mo–Si 2.56 Å, order 0.87", "H–O 0.97 Å, order 0.94"], "charges_e": ["Mo +0.75"], "dipole_D": 1.27, "symmetry_number": 1}}, "the_parted_bond_in_the_product": "H–Si 4.52 Å, order 0.00", "reaction_enthalpy_at_298_K_kJ_mol": {"ωB97M-V": 32.6, "PW6B95-D3(BJ)": 36.6, "PBE0-D3(BJ)": 31.7, "r²SCAN-D4": 55.3, "CCSD(T)": 52.4, "range": "23.6 kJ/mol, 57% of their mean size", "signs": "agree"}, "of_which_zero_point_kJ_mol": 13.7, "reaction_entropy_at_298_K_J_mol_K": -133.1, "ωB97M-V_reaction_free_energy_at_1_bar_kJ_mol": {"100 °C": 82.6, "200 °C": 96.0, "300 °C": 109.2, "400 °C": 122.1}, "paths": [{"whole_spin": "singlet", "tries": 192, "path": "The lowest found. A lower one may exist.", "stages": [{"saddle_between": "the reactants' complex and the product, by descents in DFT", "imaginary_mode_cm-1": "1498i", "enthalpy_over_the_free_reactants_at_298_K_kJ_mol": {"ωB97M-V": 176.0, "PW6B95-D3(BJ)": 168.5, "PBE0-D3(BJ)": 156.6, "r²SCAN-D4": 166.4, "CCSD(T)": 175.9, "range": "19.4 kJ/mol, 12% of their mean size", "signs": "agree"}, "of_which_zero_point_kJ_mol": 0.3, "entropy_at_298_K_J_mol_K": -140.3, "parting": ["H–Si 1.89 Å, order 0.26"], "forming": ["Mo–Si 2.73 Å, order 0.68", "H–O 1.26 Å, order 0.41"], "other_bonds_between_the_two": ["Mo–H 1.85 Å, order 0.25"], "charge_on_the_first_reactants_atoms_e": -0.12, "structure_Å": "Mo 0.00 0.00 0.00; Cl -1.55 1.42 0.86; Cl -1.76 -0.83 -1.29; O 1.38 0.93 -0.58; O 0.47 -0.98 1.24; Si 0.93 -1.93 -1.68; H 0.48 -1.72 -3.07; H 1.41 -0.18 -1.18; H 2.40 -2.17 -1.66; H 0.25 -3.04 -0.98"}]}], "rates": {"°C": [100, 200, 300, 400], "log10_rate_constant_cm3_per_molecule_and_s": {"ωB97M-V": [-37.6, -32.5, -29.1, -26.7], "PW6B95-D3(BJ)": [-36.5, -31.7, -28.5, -26.1], "PBE0-D3(BJ)": [-34.8, -30.4, -27.4, -25.2], "r²SCAN-D4": [-36.2, -31.5, -28.3, -26.0], "CCSD(T)": [-37.6, -32.5, -29.1, -26.7], "range": [2.8, 2.1, 1.7, 1.5]}, "ωB97M-V_log10_chance_per_collision": [-28.2, -23.2, -19.9, -17.5], "ωB97M-V_limited_at_300_°C_by": "a saddle", "ωB97M-V_tunnelling_factor_at_the_highest_saddle": [7.0, 2.8, 1.9, 1.6]}, "doubts": ["A single product has to lose its energy in collisions, so at a reactor's low pressure the rate can be far lower, or the product may fall apart in another way."], "run_times": ["search over shapes, conformers and spins, with the learned potential OrbMol-v2, 3 runs (5 to 10 atoms): 13 to 36 s each on 4 vCPUs (AMD EPYC, Intel Xeon).", "ωB97X-D3(BJ) relaxations and vibrations, and single points in four functionals, in PySCF, 2 runs (5 to 10 atoms): 182 to 854 s each on 8 vCPUs (AMD EPYC, Intel Xeon).", "ωB97X-D3(BJ) relaxations and vibrations, and single points in four functionals, in PySCF (5 atoms): 24 s on 4 vCPUs (AMD EPYC).", "search for a reaction's path, with the learned potential OrbMol-v2, 2 runs (10 atoms): 231 to 284 s each on 16 vCPUs (AMD EPYC).", "ωB97X-D3(BJ) saddle search and vibrations, and single points in four functionals, in PySCF (10 atoms): 1,196 s on 8 vCPUs (Intel Xeon).", "CCSD(T) in a triple-zeta basis, and MP2 in that and a quadruple-zeta one, in PySCF, 2 runs (10 atoms): 1,144 to 1,145 s each on 16 vCPUs (AMD EPYC).", "CCSD(T) in a triple-zeta basis, and MP2 in that and a quadruple-zeta one, in PySCF (5 atoms): 304 s on 8 vCPUs (AMD EPYC).", "CCSD(T) in a triple-zeta basis, and MP2 in that and a quadruple-zeta one, in PySCF (5 atoms): 38 s on 4 vCPUs (AMD EPYC)."]}